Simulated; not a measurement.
{"reaction": "SiHCl3 + CH3OH → SiHCl2OCH3 + HCl", "what": "Protolysis in the gas: the CH3O of CH3OH takes the place of Cl on Si, and that leaves with its H.", "about": "One reaction of two uncharged molecules in the gas. The first is a precursor for atomic layer or chemical vapour deposition, a fragment of one or the product of its earlier exchanges, and the other a co-reactant, etchant, by-product or radical that it may meet. Such reactions run where doses overlap, and are only analogues of those on a surface. The reaction was listed by rule, so the same pair may react faster in another way, and its molecules may never have been made. Each is taken as a monomer, though some, such as BH3 and many of Al's, dimerise. Formulas show which atoms are joined, and no multiple bonds.", "method": {"program": "PySCF 2.15.1, in Gaussian basis sets with density fitting. Elements beyond Kr have scalar-relativistic core potentials, and lighter ones no relativity.", "search": "The learned potential OrbMol-v2 searched each molecule's shapes, conformers and spins. It sought the path from random guesses with the bonds half made, and by drawing the free molecules together, and followed each saddle down on both sides. Isomers of one complex are taken to interconvert freely.", "structures": "The lowest few forms of each molecule and the lowest path's saddles were relaxed in ωB97X-D3(BJ), in def2-TZVP with def2-SVP on C and H. So were that path's intermediates, and the reactants' complex and the deepest one where the potential binds them by over 34 kJ/mol, in one whole spin. That functional also gave the harmonic vibrations (by finite differences), the dipoles, the Mayer bond orders and the Hirshfeld charges, whose free atoms are spherical, spin-restricted Hartree–Fock ones.", "energies": "Single points on those structures in def2-TZVPD, with no counterpoise correction. ωB97M-V is the main method, and each molecule has the spin that is lowest in it. Open shells are unrestricted, and so is a singlet saddle, pair's complex or molecule with a partly filled d shell, where ωB97X-D3(BJ) finds that lower. Those states were tested for stability only in that functional, from which the others start. The d⁰ molecules of Cr, Ru and Os were tested too, unless a doubt says otherwise, but are taken as open shells only where all four functionals prefer that by 8 kJ/mol or more, since exact exchange favours it. Other singlet molecules are restricted and untested. r²SCAN has no exact exchange, and usually puts barriers too low. Spin–orbit coupling is left out, but for the levels of free O, OH and halogen atoms, which are from separate first-order PBE0 runs in our DFT code.", "CCSD(T)": "On restricted Hartree–Fock orbitals with a frozen core, in def2-TZVPP, plus MP2's change on going to def2-QZVPP. It isn't extrapolated to a complete basis. Transition metals' outer s and p shells, and the d shells of Ga to Br and In to I, are correlated in these valence bases with no counterpoise correction, which overbinds their saddles and complexes (by up to 26 kJ/mol, or 39%, in a few tests in MP2).", "thermal_terms": "Ideal gases at 1 bar, of rigid rotors with unscaled harmonic vibrations, each in one conformer. The entropy of modes under about 100 cm⁻¹ is damped by Grimme's formula. All the methods share these terms.", "rates": "Transition-state theory from the free reactants over each saddle, with Eckart's tunnelling. That is in series with their meeting, as hard spheres 5 Å across, and with the products' parting, by detailed balance with such a meeting (or for a single product, with its falling apart at kT/h). They're forward rates, in the limit of high pressure, with any complex in a steady state. An error of 10 kJ/mol changes one eightfold at 300 °C. The shared entropies' error can be tenfold too, and isn't in the spread."}, "known_errors": ["Against measurements on small molecules, ωB97M-V missed three of our five marks. Its reaction enthalpies are off by 7 kJ/mol on average (8%) in 27 cases with no transition metal, which passed, and by 20 (24%) in 14 with one, which missed. Its 16 rates of abstraction are off threefold on average, which passed. Its 12 other rates are off twentyfold, and their changes between like cases by 106%, which missed. The worst are its only two of transition metals: Ti(NMe2)4 with NH3 is ten million times too slow, for no known reason, and Fe(CO)4 with H2, which changes spin, 20,000 times too fast. Its 20 activation energies are off by 7 kJ/mol (42%), which missed. In that order CCSD(T), which lacks that Ti case, is off by 6%, 16%, elevenfold, eightfold and 21%. Four more cases have no calculated rate. Nearly all the rates are of silanes and germanes, and none is of Mo, W, Ru, Rh or Ir, nor of an exchange between centres, a silylation, an addition to an oxo or a transfer of O.", "In 47 random cases with a rate, most of them small, a separate search from other random starts gave one over ten times higher in 1 (2%), by 300,000 times, and over ten times lower in 2.", "DFT refines only the potential's lowest saddle for a stage, unless that fails. "], "molecules": {"SiHCl3": {"spin": "singlet", "reacting_bonds": ["Si–Cl 2.03 Å, order 1.22"], "charges_e": ["Si +0.35"], "dipole_D": 0.83, "symmetry_number": 3}, "CH3OH": {"spin": "singlet", "reacting_bonds": ["H–O 0.96 Å, order 0.98"], "dipole_D": 1.78, "symmetry_number": 1}, "SiHCl2OCH3": {"spin": "singlet", "reacting_bonds": ["Si–O 1.62 Å, order 1.26"], "charges_e": ["Si +0.41"], "dipole_D": 1.41, "symmetry_number": 1}, "HCl": {"spin": "singlet", "reacting_bonds": ["H–Cl 1.28 Å, order 0.99"], "dipole_D": 1.26, "symmetry_number": 1}}, "reaction_enthalpy_at_298_K_kJ_mol": {"ωB97M-V": -27.5, "PW6B95-D3(BJ)": -24.7, "PBE0-D3(BJ)": -20.7, "r²SCAN-D4": -26.2, "CCSD(T)": -29.8, "range": "9.1 kJ/mol, 35% of their mean size", "signs": "agree"}, "of_which_zero_point_kJ_mol": -8.6, "reaction_entropy_at_298_K_J_mol_K": -11.2, "ωB97M-V_reaction_free_energy_at_1_bar_kJ_mol": {"100 °C": -22.9, "200 °C": -21.4, "300 °C": -19.8, "400 °C": -18.3}, "paths": [{"whole_spin": "singlet", "tries": 192, "path": "The lowest found. A lower one may exist.", "stages": [{"saddle_between": "the reactants' complex and the products' complex, by descents in DFT", "imaginary_mode_cm-1": "231i", "enthalpy_over_the_free_reactants_at_298_K_kJ_mol": {"ωB97M-V": 46.3, "PW6B95-D3(BJ)": 48.9, "PBE0-D3(BJ)": 43.8, "r²SCAN-D4": 39.9, "CCSD(T)": 52.8, "range": "12.9 kJ/mol, 28% of their mean size", "signs": "agree"}, "of_which_zero_point_kJ_mol": -0.1, "entropy_at_298_K_J_mol_K": -162.0, "parting": ["Si–Cl 2.57 Å, order 0.53", "H–O 1.07 Å, order 0.63"], "forming": ["Si–O 1.76 Å, order 0.82", "H–Cl 1.72 Å, order 0.37"], "charge_on_the_first_reactants_atoms_e": -0.24, "structure_Å": "Cl 0.00 0.00 0.00; Si 0.05 0.55 -1.95; H -0.87 1.56 -2.48; Cl 1.86 1.58 -2.06; Cl -1.98 -0.95 -2.41; C 1.74 -1.58 -2.77; H 1.70 -2.05 -1.78; H 2.61 -0.92 -2.85; H 1.76 -2.34 -3.56; O 0.56 -0.78 -2.99; H -0.40 -1.28 -3.00"}]}], "rates": {"°C": [100, 200, 300, 400], "log10_rate_constant_cm3_per_molecule_and_s": {"ωB97M-V": [-21.4, -19.9, -18.9, -18.2], "PW6B95-D3(BJ)": [-21.8, -20.2, -19.1, -18.4], "PBE0-D3(BJ)": [-21.0, -19.6, -18.7, -18.0], "r²SCAN-D4": [-20.5, -19.2, -18.3, -17.7], "CCSD(T)": [-22.3, -20.6, -19.5, -18.7], "range": [1.8, 1.4, 1.2, 1.0]}, "ωB97M-V_log10_chance_per_collision": [-12.0, -10.6, -9.7, -9.0], "ωB97M-V_limited_at_300_°C_by": "a saddle", "ωB97M-V_tunnelling_factor_at_the_highest_saddle": [1.0, 1.0, 1.0, 1.0]}, "run_times": ["search over shapes, conformers and spins, with the learned potential OrbMol-v2, 4 runs (2 to 9 atoms): 10 to 16 s each on 4 vCPUs (AMD EPYC).", "ωB97X-D3(BJ) relaxations and vibrations, and single points in four functionals, in PySCF, 2 runs (5 to 9 atoms): 83 to 198 s each on 8 vCPUs (AMD EPYC, Intel Xeon).", "ωB97X-D3(BJ) relaxations and vibrations, and single points in four functionals, in PySCF, 2 runs (2 to 6 atoms): 8 to 31 s each on 4 vCPUs (AMD EPYC).", "search for a reaction's path, with the learned potential OrbMol-v2, 2 runs (11 atoms): 124 to 398 s each on 16 vCPUs (AMD EPYC, Intel Xeon).", "ωB97X-D3(BJ) saddle search and vibrations, and single points in four functionals, in PySCF (11 atoms): 997 s on 8 vCPUs (AMD EPYC).", "CCSD(T) in a triple-zeta basis, and MP2 in that and a quadruple-zeta one, in PySCF (11 atoms): 665 s on 16 vCPUs (AMD EPYC).", "CCSD(T) in a triple-zeta basis, and MP2 in that and a quadruple-zeta one, in PySCF, 3 runs (2 to 6 atoms): 4 to 143 s each on 4 vCPUs (AMD EPYC).", "CCSD(T) in a triple-zeta basis, and MP2 in that and a quadruple-zeta one, in PySCF (9 atoms): 392 s on 8 vCPUs (AMD EPYC)."]}